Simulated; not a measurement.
{"property": "nucleation of a metal on a surface: a small cluster, flat against heaped", "metal": "Zn", "atoms": 6, "substrate": "bare tetragonal W₂N(001), of the β-Mo₂N type", "series": ["Zn clusters on bare tetragonal W₂N(001), of the β-Mo₂N type, by the number of atoms", "Clusters of 6 atoms on bare tetragonal W₂N(001), of the β-Mo₂N type, by the metal", "Clusters of 6 Zn atoms, by the substrate"], "slab": "The slab was cut from the bulk crystal, with 4 atomic layers. The lowest 2 are held at the bulk's places. Its cell has 96 atoms. This ordered crystal is a model of the cubic phase, whose N atoms are disordered. So a structure in which the slab's atoms have moved far can count some of that gain as binding.", "method": "Plane-wave PAW DFT, with a dipole correction, a 3×3 k-mesh and 0.15 eV of Gaussian smearing, from which the energies are extrapolated to none. PBEsol (cutoff 510 eV) chose the structures. r²SCAN+rVV10 (510 eV) and RPBE (510 eV) relaxed those again wherever they give a value, with no wider search. All are on r²SCAN+rVV10's lattice. In the DFT code each final energy had a search for lower electronic states with collinear spins, which doesn't try every magnetic order. There is no spin–orbit, zero-point or thermal term, and no vibrations were calculated. The free atom is in each method's lowest state, which needn't be the real atom's.", "search": "The learned potentials PET-MAD-S v1.6.0 and PET-OMat-S v1.0.0 (with D3) and a third one relaxed 490 random, grown and altered starts, and any that split or came within 4.3 Å of its periodic image was dropped. PBEsol at 450 eV on a 2×2 k-mesh shifted off Γ began to relax 20 of their low structures, and went on with 7, of which 3 had the full settings. A potential also chose some of the relaxations' steps, but every structure here ends on DFT's own forces (at most 0.06 eV/Å, or 0.08 in the other relaxed methods).", "definitions": "A cluster is heaped if an atom sits on top of others, or stands over 1.2 Å above one and clearly further from the slab, so an upright one counts. Any other is called flat, and can be tilted, puckered or even three-dimensional. Either may be a saddle. One under which a bond of the slab has parted counts apart, as reacted. Reactions, alloying and defects weren't searched for. But for their difference, the energies are of the lower of flat and heaped, and a positive binding is a gain.", "known_errors": "This method missed our own marks against measurements. In r²SCAN+rVV10, dimers' binding on metals had a median error of 47% (0.09 eV; always guessing the measured median gives 34%), too strong in 6 of 14, with the right sign in 10 of 11 changes over 0.1 eV. Lone atoms' binding, nearly all on metals, had a median error of 26% (0.53 eV; always guessing the measured median gives 15%), too strong in 21 of 26, with the right sign in 48 of 62 changes over 0.1 eV. Whether the flat cluster of six is the lower gave the observed wetting in 50 of 59 pairs, and wrongly said 'wets' in 9 and 'does not wet' in 0, while guessing that metals alone are wetted gets 50. No nitride, silica or passivated face was among these. A search of twice the effort from another seed, on 25 random pairs of this sort, ended over 0.1 eV lower for 8 of 129 structures and as much higher for 1 (by at most 1.2 eV, or 11% of that one's binding against free atoms). It found 6 forms that the first hadn't, and missed 3. With a denser mesh (and a metal one layer thicker) or a wider sheet, the binding per atom of 12 clusters of four against free atoms moved by at most 0.09 eV (2%). Heaped less flat moved by at most 0.11 eV (10% of its mean size), but for one case whose new search missed the lowest heap, by 2.0 eV.", "doubts": ["Some of these results are doubtful; see the notes after them."], "energies_eV": {"heaped less flat, for the whole cluster (positive if flat is lower)": {"PBEsol": 1.06, "r²SCAN+rVV10": 1.2, "RPBE": 0.66}, "binding per atom, against lone adatoms": {"PBEsol": 0.02, "r²SCAN+rVV10": 0.07, "RPBE": 0.05}, "binding of the last atom, against a lone adatom": {"PBEsol": -0.27, "r²SCAN+rVV10": -0.18, "RPBE": -0.12}, "energy per atom over the bulk metal": {"PBEsol": -0.45, "r²SCAN+rVV10": -0.5, "RPBE": -0.39}, "binding per atom, against free atoms": {"PBEsol": 2.03, "r²SCAN+rVV10": 2.18, "RPBE": 1.13}, "binding against two clusters, of 4 and 2 atoms": {"PBEsol": 0.64, "r²SCAN+rVV10": 0.67, "RPBE": 0.6}, "binding against two clusters, of 3 and 3 atoms": {"PBEsol": 0.61, "r²SCAN+rVV10": 0.72, "RPBE": 0.59}}, "agreement_on_the_sign": {"heaped less flat, for the whole cluster (positive if flat is lower)": "all 3 methods agree", "binding per atom, against lone adatoms": "too close to tell, as a value is within 0.04 eV of zero"}, "structures_in_PBEsol": {"surface_cell_ang": [[12.1, 0.0], [0.0, 12.1]], "flat": {"shape": "planar", "raised_atoms": 0, "distances_between_neighbours_ang": [2.88, 2.88, 2.9, 2.9, 2.94, 2.94], "each_atom's_nearest_in_the_slab_ang": ["N 2.11", "N 2.11", "W 2.65, W 2.66, W 2.67, W 2.87", "W 2.65, W 2.66, W 2.67, W 2.87", "W 2.62, W 2.69, W 2.69, W 2.74", "W 2.62, W 2.69, W 2.69"], "heights_over_the_clean_slab's_highest_atom_but_H_ang": [1.69, 1.69, 1.39, 1.39, 1.37, 1.37], "largest_move_of_a_slab_atom_but_H_ang": 0.42, "bader_charge_e": -0.18, "atoms'_Hirshfeld_moments_muB": [0.0, 0.0, 0.0, 0.0, 0.0, 0.0], "moment_of_the_cell_muB": 0.0, "work_function_eV": 4.21, "binding_within_the_cluster_lifted_off_and_frozen_eV": 1.1, "binding_of_that_frozen_cluster_to_the_slab_eV": 11.1, "distance_to_its_periodic_image_ang": 4.4, "atoms_from_its_middle_ang": ["Zn -1.51 1.51 0.20", "Zn 1.50 -1.51 0.20", "Zn 1.37 1.36 -0.09", "Zn -1.37 -1.36 -0.09", "Zn -1.49 4.43 -0.11", "Zn 1.50 -4.43 -0.11"], "nearest_slab_atoms_ang": ["N -1.53 1.52 -1.90", "N 1.53 -1.52 -1.90", "W 0.12 3.08 -1.69", "W -0.12 -3.08 -1.69", "W 0.00 0.00 -1.91", "W -3.08 -0.09 -1.69", "W 3.08 0.09 -1.69", "W -3.02 5.96 -1.71", "W 3.02 -5.96 -1.71", "W 3.00 -3.00 -1.83", "W -3.00 3.00 -1.83", "W 0.00 6.05 -1.74", "W 3.02 2.99 -1.77", "W -3.02 -2.99 -1.77", "W 1.50 -4.53 -3.50", "W -1.50 4.53 -3.50"]}, "heaped": {"shape": "three-dimensional", "raised_atoms": 1, "distances_between_neighbours_ang": [2.5, 2.6, 2.89, 2.89, 2.96, 2.99], "each_atom's_nearest_in_the_slab_ang": ["W 2.63, W 2.67, W 2.68, W 2.76", "W 2.67, W 2.70, W 2.72, W 2.80", "W 2.63, W 2.67, W 2.67, W 2.76", "W 2.63, W 2.67, W 2.67, W 2.79", "N 2.16", "W 4.19"], "heights_over_the_clean_slab's_highest_atom_but_H_ang": [1.37, 1.44, 1.38, 1.37, 1.74, 3.63], "largest_move_of_a_slab_atom_but_H_ang": 0.42, "bader_charge_e": -0.31, "atoms'_Hirshfeld_moments_muB": [0.0, 0.0, 0.0, 0.0, 0.0, 0.0], "moment_of_the_cell_muB": 0.0, "work_function_eV": 4.24, "binding_within_the_cluster_lifted_off_and_frozen_eV": 1.43, "binding_of_that_frozen_cluster_to_the_slab_eV": 9.7, "distance_to_its_periodic_image_ang": 6.3, "atoms_from_its_middle_ang": ["Zn -0.30 2.95 -0.45", "Zn 2.64 0.01 -0.38", "Zn -3.20 0.07 -0.45", "Zn -0.23 -2.85 -0.45", "Zn -0.34 0.01 -0.08", "Zn 1.43 -0.19 1.81"], "nearest_slab_atoms_ang": ["N -0.28 0.04 -2.24", "W 1.36 1.67 -2.03", "W -1.92 -1.60 -2.02", "W -1.76 1.52 -2.17", "W 1.20 -1.43 -2.19", "W 1.22 -4.42 -2.06", "W -4.75 1.54 -2.05", "W -1.79 4.51 -2.06", "W 4.17 -1.45 -2.06", "W 1.17 4.58 -2.12", "W -4.82 -1.41 -2.12", "W -1.74 -4.50 -2.12", "W 4.25 1.50 -2.12", "N 2.81 -3.05 -1.88", "N -3.38 3.14 -1.87", "W -0.24 3.11 -3.84", "W -3.36 -0.01 -3.84"]}}, "lone_adatom": {"binding_against_the_free_atom_eV": {"PBEsol": 2.01, "r²SCAN+rVV10": 2.11, "RPBE": 1.08}, "in_PBEsol": {"each_atom's_nearest_in_the_slab_ang": ["W 2.65, W 2.65, W 2.69, W 2.69"], "heights_over_the_clean_slab's_highest_atom_but_H_ang": [1.33], "largest_move_of_a_slab_atom_but_H_ang": 0.07, "bader_charge_e": -0.14, "atoms'_Hirshfeld_moments_muB": [0.0], "moment_of_the_cell_muB": 0.0, "work_function_eV": 4.13}}, "free_atom's_unpaired_electrons": {"PBEsol": 0.0, "r²SCAN+rVV10": 0.0, "RPBE": 0.0}, "bulk_metal_cohesive_energy_eV": {"PBEsol": 1.58, "r²SCAN+rVV10": 1.69, "RPBE": 0.74}, "clean_slab_in_PBEsol": {"work_function_eV": 4.0}, "other_runs": "Those of the lone adatom, the clean slab and the other references are in this pair's record of two atoms, and each smaller cluster's in its own.", "notes_on_the_results": {"doubts": ["The program questioned the state or energy of the lone adatom in r²SCAN+rVV10 (unconfirmed_state), the flat cluster of 5 in r²SCAN+rVV10 (unconfirmed_state), the heaped cluster of 5 in r²SCAN+rVV10 (unconfirmed_state), the flat cluster in r²SCAN+rVV10 (unconfirmed_state) and the heaped cluster in r²SCAN+rVV10 (unconfirmed_state).", "The clean slab is magnetic in r²SCAN+rVV10, which may be an artefact, and the energies there include whatever of that magnetism the metal quenches."]}, "run_times": ["relaxations with a learned potential, and not DFT, 5 runs (102 atoms): 1 to 39 s each on one shared H100.", "search for a cluster's structures on the learned potential PET-MAD-S v1.6.0 (102 atoms): 556 s on 8 vCPUs (AMD EPYC).", "search for a cluster's structures on the learned potential PET-OMat-S v1.0.0 (102 atoms): 462 s on 8 vCPUs (AMD EPYC).", "PBEsol points of a first look at a cluster, in the DFT code, 10 runs (102 atoms): 10 to 11 s each on one H100.", "PBEsol points of a first look at a cluster (first steps chosen on PET-OMat-S v1.0.0, corrected to them), in the DFT code, 7 runs (102 atoms): 16 to 37 s each on one H100.", "PBEsol points of a first look at a cluster (first steps chosen on PET-MAD-S v1.6.0, corrected to them), in the DFT code, 3 runs (102 atoms): 19 to 23 s each on one H100.", "PBEsol points that relax a cluster (first steps chosen on PET-OMat-S v1.0.0, corrected to them), in the DFT code, 4 runs (102 atoms): 15 to 40 s each on one H100.", "PBEsol points that relax a cluster, in the DFT code (102 atoms): 17 s on one H100.", "PBEsol points that relax a cluster (first steps chosen on PET-MAD-S v1.6.0, corrected to them), in the DFT code (102 atoms): 15 s on one H100.", "PBEsol points that relax a cluster, with the search for lower states (first steps chosen on PET-OMat-S v1.0.0, corrected to them), in the DFT code, 2 runs (102 atoms): 41 s each on one H100.", "PBEsol points that relax a cluster, with the search for lower states (first steps chosen on PET-MAD-S v1.6.0, corrected to them), in the DFT code (102 atoms): 44 s on one H100.", "r²SCAN+rVV10 points that relax a cluster, with the search for lower states (first steps chosen on PET-OMat-S v1.0.0, corrected to them), in the DFT code (102 atoms): 221 s on one H100.", "RPBE points that relax a cluster, with the search for lower states (first steps chosen on PET-OMat-S v1.0.0, corrected to them), in the DFT code (102 atoms): 44 s on one H100.", "PBEsol single points of a cluster lifted off its slab, with the search for lower states, in the DFT code, 2 runs (6 atoms): 8 s each on one H100.", "r²SCAN+rVV10 points that relax a cluster, with the search for lower states (first steps chosen on PET-MAD-S v1.6.0, corrected to them), in the DFT code (102 atoms): 216 s on one H100.", "RPBE points that relax a cluster, with the search for lower states (first steps chosen on PET-MAD-S v1.6.0, corrected to them), in the DFT code (102 atoms): 48 s on one H100."]}